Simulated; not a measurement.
{"series": "Paramagnetic pairs with a vacancy of C in diamond, at the charge -1", "what_changes": "its partner (a small v is a vacancy)", "about": "These values are gathered from the members' own records, and the series may have further members that aren't given here. A pair of members is compared in the methods that have both. The methods disagree on it if two put it in opposite orders, each by more than any stated margin, and it's otherwise too close to tell if one is within that margin. Signs are counted likewise. A percentage is null where the mean size is within the margin. Agreement between methods doesn't show that they're right.", "quantities": [{"quantity": "the principal hyperfine coupling of ¹³C, for the shell and along the axis where it's largest in HSE06, in MHz", "methods_and_checks": ["These are calculated by DFT in VASP, in HSE06, a dielectric-dependent PBE0, r²SCAN and PBEsol, all at HSE06's static structure, with no spin–orbit coupling. Even in the hybrids, a small isotropic part can be off by tens of per cent or more for that reason, as each record's tests on radicals show. Each cell has one k-point. For the same spin density a coupling goes as 1/S. Against measured couplings, HSE06's median error in size was 7% for nuclei other than transition-metal guests' own, which passed our check, and 39% for those, which missed it: d³ and d⁵ ions were too small, and the d⁷ and d⁸ ions of Co, Ni and Cu too large."], "members": [{"member": "Al_C, S = 1", "HSE06": 74.7, "DD-PBE0": 70.9, "r²SCAN": 72.8, "PBEsol": 60.4}, {"member": "B_C, S = 1", "HSE06": 190.0, "DD-PBE0": 183.0, "r²SCAN": 209.0, "PBEsol": 161.0}, {"member": "Be_C, S = 1/2", "HSE06": 348.0, "DD-PBE0": 330.0, "r²SCAN": 373.0, "PBEsol": 273.0}, {"member": "Ge_C, S = 1/2", "note": "its own record has a further note. The energy changes little in HSE06 as the spin is shared otherwise among its atoms, so a real centre may share it otherwise, or show an average.", "HSE06": 170.0, "DD-PBE0": 162.0, "r²SCAN": 173.0, "PBEsol": 117.0}, {"member": "H_i, S = 1", "HSE06": 171.0, "DD-PBE0": 165.0, "r²SCAN": 184.0, "PBEsol": 145.0}, {"member": "Mg_C, S = 3/2", "note": "another state is close", "HSE06": 80.0, "DD-PBE0": 76.1, "r²SCAN": 83.2, "PBEsol": 65.4}, {"member": "N_C, S = 1", "HSE06": 193.0, "DD-PBE0": 186.0, "r²SCAN": 206.0, "PBEsol": 166.0}, {"member": "O_C, S = 3/2", "note": "another state is close", "HSE06": 129.0, "DD-PBE0": 124.0, "r²SCAN": 138.0, "PBEsol": 111.0}, {"member": "S_C, S = 1/2", "HSE06": 68.0, "DD-PBE0": 65.6, "r²SCAN": 70.5, "PBEsol": 56.0}, {"member": "Si_C, S = 1/2", "note": "its own record has a further note. The energy changes little in HSE06 as the spin is shared otherwise among its atoms, so a real centre may share it otherwise, or show an average.", "HSE06": 148.0, "DD-PBE0": 139.0, "r²SCAN": 144.0, "PBEsol": 110.0}, {"member": "Sn_C, S = 1/2", "note": "its own record has a further note. The energy changes little in HSE06 as the spin is shared otherwise among its atoms, so a real centre may share it otherwise, or show an average.", "HSE06": 155.0, "DD-PBE0": 147.0, "r²SCAN": 158.0, "PBEsol": 91.5}, {"member": "v_C, S = 1/2", "note": "another state is close; has opposed spins", "HSE06": 385.0}]}]}